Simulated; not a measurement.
{"material": "Pnma SrY₂O₄(101) on P2₁/m Zn₃Mo₂O₉(001)", "family": "junctions of semiconductors and insulators", "design": {"substrate": "Zn3Mo2O9", "film": "SrY2O4", "fit": 1}, "method": "One abrupt interface between two stoichiometric slabs in vacuum, at 0 K, with the film strained to the substrate. Indices are on the axes of each space group's standard setting. Each crystal was relaxed beforehand in r²SCAN+rVV10 in VASP. The learned potential PET-MAD ranked its faces and endings, and with D3 chose the arrangement, and but for magnetic metals and some other magnets set the film's thinning and inner displacements and each slab's far face, which DFT holds as they are. r²SCAN+rVV10 in our DFT code (PAW, 480 eV, dipole correction) relaxed up to 6 Å on each side of the interface, and the same atoms of each slab alone, for up to three pairs of endings. The values are those of the pair with the highest work of separation less the cost of its two cuts, which is the potential's less what the bare slabs gain in DFT. Band edges are those of the unstrained bulk crystals in HSE06, plus any spin–orbit shift from r²SCAN in VASP, lined up by the atoms' potentials in each slab's middle, and followed to the interface along any field there.", "check_against_measurements": {"summary": "The valence offsets were compared with published measurements on 103 pairs, whatever face was measured, and the conduction offsets on 40, many of them derived from measured gaps. They were 0.91 and 0.93 eV off (root mean square). Half of the valence offsets were within 0.38 eV, but 19 missed by over 1 eV, and the worst by 3.9 eV. Sorted afterwards, those with a face that is said to be made neutral by a partly filled plane, or with a warning of a field, did no better than predicting no change, and those with a gap of over 6 eV were about 1.2 eV off. The work and the dipole are unchecked. About a fifth of the library was added after this comparison: most of its magnets, ordered alloys and semimetals, every crystal of over 24 atoms, and those with Pr, Nd or a noble gas.", "properties": {"valence offset": {"bar": "missed, with a mean error in a change of 0.92 eV, against a bar of 0.35 and 1.76 for predicting no change", "least_change_taken_as_resolved": "0.95 eV"}, "conduction offset": {"bar": "missed, with a mean error in a change of 0.70 eV, against a bar of 0.35 and 1.42 for predicting no change", "least_change_taken_as_resolved": "0.95 eV"}}}, "warnings": ["Only those faces of Zn₃Mo₂O₉ that have small cells were tried, so it may have one of lower energy.", "Only those faces of SrY₂O₄ that have small cells were tried, so it may have one of lower energy.", "Nothing tests how far the two crystals would react in time, or whether this interface could be grown. Other faces, endings or oxygen contents can give very different values."], "caution": "Some of these results are doubtful; see the notes after them.", "substrate": {"formula": "Zn3Mo2O9", "space_group": "P2_1/m", "lattice_lengths_A": [7.721, 7.091, 8.348], "face": "(001)", "cells_in_the_ending": 1, "outer_planes_before_relaxing": "O, Zn₂O₄ at 0.4 Å, Mo₂O at 0.9 Å, O₂ at 2.4 Å", "on_the_relaxed_bare_face": "each element's outermost atom lies at a depth of 0.0 Å for O, 0.7 Å for Zn and 0.8 Å for Mo", "hse06_gap_eV": 4.4, "r2scan_rvv10_gap_without_spin_orbit_coupling_eV": 3.17, "spin_orbit_coupling_included": true, "bare_ionisation_energy_eV": 7.53, "bare_electron_affinity_eV": 3.12}, "film": {"formula": "SrY2O4", "space_group": "Pnma", "lattice_lengths_A": [10.03, 3.404, 11.889], "face": "(101)", "cells_in_the_ending": 1, "outer_planes_before_relaxing": "O₂, Y at 0.5 Å, Sr at 1.1 Å, YO at 1.6 Å (the cut goes through a plane of YO₃, and leaves it partly filled, with O₂)", "on_the_relaxed_bare_face": "each element's outermost atom lies at a depth of 0.0 Å for O, 0.5 Å for Y and 0.8 Å for Sr", "note": "The lattice lengths are the unstrained crystal's, and the bare levels the strained film's.", "hse06_gap_eV": 5.3, "r2scan_rvv10_gap_without_spin_orbit_coupling_eV": 4.25, "spin_orbit_coupling_included": true, "bare_ionisation_energy_eV": 6.46, "bare_electron_affinity_eV": 1.16}, "fit": "2 cells of SrY₂O₄(101) on 2 of Zn₃Mo₂O₉(001), with [010] along [010], in 109.5 Å² and 336 atoms; the film is strained by +4.2% and −0.7% in the plane and −1.5% along its normal", "values": {"valence_offset_eV": -0.15, "conduction_offset_eV": 0.75, "work_of_separation_J_per_m2": 1.41, "shortest_distance_across_A": 1.89, "interface_dipole_eV": -1.21, "alignment": "between types I and II, as the two valence edges are nearly level"}, "standard_errors": {}, "definitions": {"valence_offset_eV": "The film's valence edge less the substrate's.", "conduction_offset_eV": "The film's conduction edge less the substrate's.", "work_of_separation_J_per_m2": "The energy to part the interface into two relaxed slabs, with the film still strained.", "shortest_distance_across_A": "The shortest distance between an atom of the substrate and one of the film.", "interface_dipole_eV": "How far joining raises the film's levels against the substrate's, from where a common vacuum level puts them."}, "search": ["the learned potential PET-MAD, with D3's dispersion, relaxed 48 placings of 3 pairs of endings, and has a work of separation of 1.41 J/m² for this one", "Zn₃Mo₂O₉ ends, before relaxing and in one cell of its face, in O, Zn₂O₄ at 0.4 Å, Mo₂O at 0.9 Å, O₂ at 2.4 Å", "SrY₂O₄ ends, before relaxing and in one cell of its face, in O₂, Y at 0.5 Å, Sr at 1.1 Å, YO at 1.6 Å (the cut goes through a plane of YO₃, and leaves it partly filled, with O₂)"], "other_endings": ["in the same DFT with Zn₃Mo₂O₉ ending in O₂, Mo₂O at 1.9 Å, Zn₂O₄ at 2.4 Å, O at 2.8 Å (the cut goes through a plane of O₃, and leaves it partly filled, with O₂), which ranks 0.17 J/m² behind: valence offset +0.48 eV, conduction offset +1.37 eV, dipole −1.99 eV and work of separation 1.21 J/m², with a bare ionisation energy of 8.92 eV for Zn₃Mo₂O₉ and O–Zn nearest across (its joined cell's furthest atom, of O, moved 3.72 Å; less sure, for a rearranged joined cell, a rearranged bare slab and the start of a reaction or of mixing)", "in the same DFT with Zn₃Mo₂O₉ ending in Zn₂O₂, O at 1.2 Å, Zn₂O₄ at 1.6 Å, Mo₂O at 2.1 Å, which ranks 0.55 J/m² behind: valence offset −0.18 eV, conduction offset +0.72 eV, dipole −1.02 eV and work of separation 0.85 J/m², with a bare ionisation energy of 7.30 eV for Zn₃Mo₂O₉ and O–Zn nearest across (its joined cell's furthest atom, of O, moved 1.99 Å; less sure, for a rearranged joined cell, a rearranged bare slab and the start of a reaction or of mixing)"], "bonding": "shortest distance across 1.89 Å (O–Zn, the film's atom first); contacts within 1.17 times their covalent radii and 0.7 Å of both atoms' shortest: O–Zn 2.7 per nm² at 1.89–1.95 Å, O–Mo 1.8 per nm² at 2.09–2.17 Å, Y–O 6.4 per nm² at 2.34–2.88 Å, Sr–O 3.7 per nm² at 2.51–2.81 Å", "structure": {"cell_A": [[7.091, 0.0, 0.0], [0.0, 15.443, 0.0], [0.0, 0.0, 57.6]], "symbols": "O Zn Zn O O O O Zn O O Zn O Mo Mo O O O O Mo Mo O Zn O O Zn O O O O Zn Zn O O O O Zn O O Zn O Mo Mo O O O O Mo Mo O Zn O O Zn O O O O Zn Zn O O O O Zn O O Zn O Mo Mo O O O O Mo Mo O Zn O O Zn O O O O Zn Zn O O O O Zn O O Zn O Mo Mo O O O O Mo Mo O Zn O O Zn O O O O Zn Zn O O O O Zn O O Zn O Mo Mo O O O O Mo Mo O Zn O O Zn O O O O Zn Zn O O O O Zn O O Zn O Mo Mo O O O O Mo Mo O Zn O O Zn O O O O O Y Sr O Y O O Y O O O Sr Y Y Sr O O O Y O O Y O Sr O Y O O Y O Sr O Y O O Y O O O Sr Y Y Sr O O O Y O O Y O Sr O Y O O Y O Sr O Y O O Y O O O Sr Y Y Sr O O O Y O O Y O Sr Y O O O O Y Sr O Y O O Y O O O Sr Y Y Sr O O O Y O O Y O Sr O Y O O Y O Sr O Y O O Y O O O Sr Y Y Sr O O O Y O O Y O Sr O Y O O Y O Sr O Y O O Y O O O Sr Y Y Sr O O O Y O O Y O Sr Y O O", "substrate_atoms": 168, "positions_from_the_learned_potential_A": [[5.32, 3.38, 6.66], [3.54, 3.96, 6.82], [7.09, 3.96, 6.82], [1.77, 4.56, 6.74], [5.31, 0.16, 7.79], [0.33, 2.29, 8.09], [3.21, 2.29, 8.09], [5.32, 2.07, 8.09], [6.76, 5.46, 8.3], [3.87, 5.46, 8.31], [1.77, 5.65, 8.34], [1.77, 7.57, 8.5], [5.32, 6.41, 8.73], [1.77, 1.56, 8.83], [5.32, 2.2, 10.06], [1.77, 5.05, 10.22], [5.32, 6.8, 10.44], [1.77, 1.8, 10.57], [5.32, 2.43, 11.8], [1.77, 5.43, 11.93], [5.32, 4.16, 12.09], [5.32, 6.09, 12.26], [0.34, 6.39, 12.37], [3.21, 6.39, 12.37], [1.77, 1.99, 12.5], [6.75, 1.67, 12.54], [3.89, 1.67, 12.54], [1.77, 3.92, 12.84], [5.32, 7.02, 13.97], [3.55, 0.07, 14.02], [0.0, 0.07, 14.02], [1.77, 0.83, 14.06], [5.32, 3.94, 15.2], [0.34, 6.18, 15.5], [3.2, 6.18, 15.5], [5.32, 5.86, 15.54], [6.75, 1.47, 15.67], [3.89, 1.47, 15.67], [1.77, 1.77, 15.77], [1.77, 3.69, 15.95], [5.32, 2.43, 16.11], [1.77, 5.43, 16.24], [5.32, 6.0, 17.48], [1.77, 1.16, 17.63], [5.32, 2.8, 17.82], [1.77, 5.68, 17.98], [5.32, 6.25, 19.21], [1.77, 1.53, 19.35], [5.32, 0.27, 19.51], [5.32, 2.19, 19.68], [0.34, 2.49, 19.79], [3.21, 2.49, 19.79], [1.77, 5.82, 19.92], [6.75, 5.5, 19.96], [3.89, 5.5, 19.96], [1.77, 0.02, 20.26], [5.32, 3.13, 21.39], [3.55, 3.89, 21.44], [0.0, 3.89, 21.44], [1.77, 4.66, 21.48], [5.32, 0.04, 22.62], [0.25, 2.36, 23.07], [3.22, 2.38, 23.06], [5.28, 1.96, 23.02], [6.73, 5.33, 23.15], [3.83, 5.33, 23.12], [1.74, 5.57, 23.26], [1.73, 7.47, 23.81], [5.27, 6.28, 23.56], [1.74, 1.59, 23.69], [5.14, 1.66, 25.24], [1.64, 4.58, 25.07], [5.2, 6.63, 25.28], [1.72, 1.62, 25.44], [5.02, 2.19, 26.91], [1.59, 5.06, 26.75], [4.83, 3.92, 26.84], [5.07, 5.8, 27.11], [0.06, 5.93, 27.01], [2.99, 6.14, 26.96], [1.49, 1.6, 27.39], [6.51, 1.88, 27.88], [3.6, 1.59, 27.83], [1.69, 3.6, 27.77], [5.32, 11.1, 6.66], [3.54, 11.68, 6.82], [7.09, 11.68, 6.82], [1.77, 12.28, 6.74], [5.31, 7.88, 7.79], [0.33, 10.01, 8.09], [3.21, 10.01, 8.09], [5.32, 9.8, 8.09], [6.76, 13.18, 8.3], [3.87, 13.18, 8.31], [1.77, 13.37, 8.34], [1.77, 15.29, 8.5], [5.32, 14.13, 8.73], [1.77, 9.29, 8.83], [5.32, 9.92, 10.06], [1.77, 12.77, 10.22], [5.32, 14.52, 10.44], [1.77, 9.52, 10.57], [5.32, 10.15, 11.8], [1.77, 13.15, 11.93], [5.32, 11.88, 12.09], [5.32, 13.81, 12.26], [0.34, 14.11, 12.37], [3.21, 14.11, 12.37], [1.77, 9.72, 12.5], [6.75, 9.4, 12.54], [3.89, 9.4, 12.54], [1.77, 11.64, 12.84], [5.32, 14.75, 13.97], [3.55, 7.79, 14.02], [0.0, 7.79, 14.02], [1.77, 8.55, 14.06], [5.32, 11.66, 15.2], [0.34, 13.9, 15.5], [3.2, 13.9, 15.5], [5.32, 13.58, 15.54], [6.75, 9.19, 15.67], [3.89, 9.19, 15.67], [1.77, 9.49, 15.77], [1.77, 11.42, 15.95], [5.32, 10.15, 16.11], [1.77, 13.15, 16.24], [5.32, 13.72, 17.48], [1.77, 8.89, 17.63], [5.32, 10.52, 17.82], [1.77, 13.4, 17.98], [5.32, 13.97, 19.21], [1.77, 9.25, 19.35], [5.32, 7.99, 19.51], [5.32, 9.92, 19.68], [0.34, 10.21, 19.79], [3.21, 10.21, 19.79], [1.77, 13.54, 19.92], [6.75, 13.22, 19.96], [3.89, 13.22, 19.96], [1.77, 7.74, 20.26], [5.32, 10.85, 21.39], [3.55, 11.62, 21.44], [0.0, 11.62, 21.44], [1.77, 12.38, 21.48], [5.32, 7.77, 22.62], [0.31, 9.63, 22.44], [3.16, 9.69, 22.51], [5.28, 9.63, 22.82], [6.78, 13.02, 22.87], [3.92, 13.06, 23.3], [1.83, 13.41, 23.15], [1.76, 15.38, 23.15], [5.45, 13.97, 23.51], [1.72, 9.2, 23.39], [5.16, 10.33, 24.59], [1.6, 13.44, 25.09], [6.06, 14.27, 25.14], [1.62, 10.36, 24.72], [5.1, 9.9, 26.3], [2.22, 13.65, 26.72], [5.15, 11.58, 26.98], [5.69, 13.53, 26.85], [1.3, 15.05, 27.43], [3.86, 14.12, 26.35], [1.52, 10.04, 26.54], [6.69, 9.02, 26.38], [3.49, 9.07, 26.36], [1.64, 11.97, 27.28], [6.71, 14.71, 50.94], [6.72, 11.14, 50.7], [1.39, 0.63, 50.46], [1.4, 12.8, 50.49], [6.7, 1.98, 49.71], [6.7, 9.9, 49.11], [6.7, 7.61, 48.8], [1.39, 15.38, 48.45], [1.38, 6.31, 48.34], [6.7, 12.5, 48.05], [1.38, 9.87, 47.79], [6.7, 4.81, 47.9], [1.38, 2.65, 48.03], [6.7, 14.78, 47.35], [1.38, 11.88, 46.68], [6.7, 8.6, 46.18], [1.38, 6.64, 46.21], [6.7, 1.27, 46.16], [1.38, 13.96, 45.89], [6.7, 5.01, 45.62], [6.7, 11.26, 45.46], [1.38, 3.75, 45.31], [1.38, 1.58, 44.72], [1.38, 9.11, 44.39], [6.7, 13.63, 44.02], [6.7, 5.89, 43.54], [6.7, 10.37, 43.46], [6.7, 2.3, 43.31], [1.38, 15.39, 43.2], [1.38, 7.31, 43.05], [1.38, 11.79, 42.97], [1.38, 4.05, 42.49], [6.7, 8.58, 42.12], [6.7, 0.66, 41.79], [6.7, 13.93, 41.2], [1.38, 6.35, 41.02], [1.38, 12.62, 40.89], [6.7, 3.66, 40.58], [1.38, 0.9, 40.32], [6.7, 11.07, 40.33], [1.38, 9.12, 40.25], [6.7, 5.83, 39.79], [1.38, 2.83, 39.17], [6.7, 14.98, 38.71], [1.38, 13.04, 38.63], [6.7, 7.77, 38.64], [1.38, 5.0, 38.38], [6.7, 11.49, 38.07], [6.7, 2.31, 37.94], [1.38, 10.17, 37.76], [1.38, 8.0, 37.17], [1.38, 0.09, 36.84], [6.7, 4.61, 36.47], [6.7, 12.32, 35.99], [6.7, 1.35, 35.91], [6.7, 8.72, 35.76], [1.38, 6.36, 35.65], [1.38, 13.73, 35.5], [1.38, 2.77, 35.42], [1.38, 10.47, 34.94], [6.7, 15.0, 34.57], [6.7, 7.09, 34.24], [6.69, 4.91, 33.59], [1.37, 12.73, 33.56], [1.38, 3.61, 33.27], [6.72, 10.13, 33.04], [1.39, 7.36, 32.8], [6.7, 2.08, 32.67], [1.38, 0.12, 32.74], [6.7, 12.3, 32.32], [1.43, 9.25, 31.61], [6.77, 5.95, 30.99], [1.36, 3.9, 31.02], [6.69, 14.3, 31.32], [1.38, 11.56, 30.83], [6.68, 2.38, 30.44], [6.72, 8.63, 30.53], [1.37, 1.08, 30.1], [1.23, 14.37, 29.69], [1.49, 6.69, 29.38], [6.77, 11.17, 28.98], [6.89, 7.88, 28.45], [3.06, 13.56, 28.74], [1.49, 9.41, 28.33], [3.16, 14.71, 50.94], [3.18, 11.14, 50.7], [4.94, 0.63, 50.46], [4.94, 12.8, 50.49], [3.16, 1.98, 49.71], [3.15, 9.9, 49.11], [3.15, 7.61, 48.8], [4.93, 15.38, 48.45], [4.93, 6.31, 48.34], [3.15, 12.5, 48.05], [4.92, 9.87, 47.79], [3.15, 4.81, 47.9], [4.93, 2.65, 48.03], [3.16, 14.78, 47.35], [4.93, 11.88, 46.68], [3.15, 8.6, 46.18], [4.93, 6.64, 46.21], [3.15, 1.27, 46.16], [4.93, 13.96, 45.89], [3.15, 5.01, 45.62], [3.15, 11.26, 45.46], [4.93, 3.75, 45.31], [4.93, 1.58, 44.72], [4.93, 9.11, 44.39], [3.15, 13.63, 44.02], [3.15, 5.89, 43.54], [3.15, 10.37, 43.46], [3.16, 2.3, 43.31], [4.93, 15.39, 43.2], [4.93, 7.31, 43.05], [4.93, 11.79, 42.97], [4.93, 4.05, 42.49], [3.15, 8.58, 42.12], [3.15, 0.66, 41.79], [3.15, 13.93, 41.2], [4.93, 6.35, 41.02], [4.93, 12.62, 40.89], [3.15, 3.66, 40.58], [4.93, 0.9, 40.32], [3.15, 11.07, 40.33], [4.93, 9.12, 40.25], [3.15, 5.83, 39.79], [4.93, 2.83, 39.17], [3.15, 14.98, 38.71], [4.93, 13.04, 38.63], [3.15, 7.77, 38.64], [4.93, 5.0, 38.38], [3.15, 11.49, 38.07], [3.15, 2.31, 37.94], [4.93, 10.17, 37.76], [4.93, 8.0, 37.17], [4.93, 0.09, 36.84], [3.15, 4.61, 36.47], [3.15, 12.32, 35.99], [3.15, 1.35, 35.91], [3.16, 8.72, 35.76], [4.93, 6.36, 35.65], [4.93, 13.73, 35.5], [4.93, 2.77, 35.42], [4.93, 10.47, 34.94], [3.15, 15.0, 34.57], [3.15, 7.09, 34.24], [3.16, 4.91, 33.59], [4.92, 12.73, 33.55], [4.93, 3.62, 33.27], [3.16, 10.13, 33.04], [4.93, 7.37, 32.8], [3.14, 2.09, 32.66], [4.92, 0.16, 32.78], [3.13, 12.31, 32.32], [4.98, 9.3, 31.67], [3.17, 5.95, 31.01], [4.92, 3.92, 30.95], [3.05, 14.32, 31.38], [4.94, 11.65, 30.83], [3.15, 2.39, 30.43], [3.25, 8.67, 30.52], [4.91, 1.03, 30.39], [4.78, 14.33, 29.88], [5.05, 6.55, 28.92], [3.25, 11.15, 29.01], [3.24, 7.92, 28.45], [6.4, 13.6, 28.6], [5.06, 9.4, 28.35]], "relaxed_positions_A": [[5.32, 3.38, 6.66], [3.54, 3.96, 6.82], [7.09, 3.96, 6.82], [1.77, 4.56, 6.74], [5.31, 0.16, 7.79], [0.33, 2.29, 8.09], [3.21, 2.29, 8.09], [5.32, 2.07, 8.09], [6.76, 5.46, 8.3], [3.87, 5.46, 8.31], [1.77, 5.65, 8.34], [1.77, 7.57, 8.5], [5.32, 6.41, 8.73], [1.77, 1.56, 8.83], [5.32, 2.2, 10.06], [1.77, 5.05, 10.22], [5.32, 6.8, 10.44], [1.77, 1.8, 10.57], [5.32, 2.43, 11.8], [1.77, 5.43, 11.93], [5.32, 4.16, 12.09], [5.32, 6.09, 12.26], [0.34, 6.39, 12.37], [3.21, 6.39, 12.37], [1.77, 1.99, 12.5], [6.75, 1.67, 12.54], [3.89, 1.67, 12.54], [1.77, 3.92, 12.84], [5.32, 7.02, 13.97], [3.55, 0.07, 14.02], [0.0, 0.07, 14.02], [1.77, 0.83, 14.06], [5.32, 3.94, 15.2], [0.34, 6.18, 15.5], [3.2, 6.18, 15.5], [5.32, 5.86, 15.54], [6.75, 1.47, 15.67], [3.89, 1.47, 15.67], [1.77, 1.77, 15.77], [1.77, 3.69, 15.95], [5.32, 2.43, 16.11], [1.77, 5.43, 16.24], [5.32, 6.0, 17.48], [1.77, 1.16, 17.63], [5.32, 2.8, 17.82], [1.77, 5.68, 17.98], [5.32, 6.25, 19.21], [1.77, 1.53, 19.35], [5.32, 0.27, 19.51], [5.32, 2.19, 19.68], [0.34, 2.49, 19.79], [3.21, 2.49, 19.79], [1.77, 5.82, 19.92], [6.75, 5.5, 19.96], [3.89, 5.5, 19.96], [1.77, 0.02, 20.26], [5.32, 3.13, 21.39], [3.55, 3.89, 21.44], [0.0, 3.89, 21.44], [1.77, 4.66, 21.48], [5.32, 0.04, 22.62], [0.26, 2.36, 23.05], [3.21, 2.39, 23.04], [5.28, 1.96, 23.05], [6.72, 5.31, 23.14], [3.83, 5.33, 23.1], [1.73, 5.56, 23.27], [1.73, 7.46, 23.79], [5.27, 6.27, 23.55], [1.74, 1.59, 23.68], [5.15, 1.7, 25.15], [1.63, 4.58, 25.07], [5.2, 6.62, 25.27], [1.73, 1.62, 25.44], [5.02, 2.17, 26.84], [1.6, 5.05, 26.76], [4.82, 3.91, 26.83], [5.08, 5.78, 27.11], [0.07, 5.93, 27.02], [2.99, 6.13, 26.97], [1.49, 1.58, 27.39], [6.5, 1.84, 27.81], [3.61, 1.55, 27.75], [1.68, 3.58, 27.78], [5.32, 11.1, 6.66], [3.54, 11.68, 6.82], [7.09, 11.68, 6.82], [1.77, 12.28, 6.74], [5.31, 7.88, 7.79], [0.33, 10.01, 8.09], [3.21, 10.01, 8.09], [5.32, 9.8, 8.09], [6.76, 13.18, 8.3], [3.87, 13.18, 8.31], [1.77, 13.37, 8.34], [1.77, 15.29, 8.5], [5.32, 14.13, 8.73], [1.77, 9.29, 8.83], [5.32, 9.92, 10.06], [1.77, 12.77, 10.22], [5.32, 14.52, 10.44], [1.77, 9.52, 10.57], [5.32, 10.15, 11.8], [1.77, 13.15, 11.93], [5.32, 11.88, 12.09], [5.32, 13.81, 12.26], [0.34, 14.11, 12.37], [3.21, 14.11, 12.37], [1.77, 9.72, 12.5], [6.75, 9.4, 12.54], [3.89, 9.4, 12.54], [1.77, 11.64, 12.84], [5.32, 14.75, 13.97], [3.55, 7.79, 14.02], [0.0, 7.79, 14.02], [1.77, 8.55, 14.06], [5.32, 11.66, 15.2], [0.34, 13.9, 15.5], [3.2, 13.9, 15.5], [5.32, 13.58, 15.54], [6.75, 9.19, 15.67], [3.89, 9.19, 15.67], [1.77, 9.49, 15.77], [1.77, 11.42, 15.95], [5.32, 10.15, 16.11], [1.77, 13.15, 16.24], [5.32, 13.72, 17.48], [1.77, 8.89, 17.63], [5.32, 10.52, 17.82], [1.77, 13.4, 17.98], [5.32, 13.97, 19.21], [1.77, 9.25, 19.35], [5.32, 7.99, 19.51], [5.32, 9.92, 19.68], [0.34, 10.21, 19.79], [3.21, 10.21, 19.79], [1.77, 13.54, 19.92], [6.75, 13.22, 19.96], [3.89, 13.22, 19.96], [1.77, 7.74, 20.26], [5.32, 10.85, 21.39], [3.55, 11.62, 21.44], [0.0, 11.62, 21.44], [1.77, 12.38, 21.48], [5.32, 7.77, 22.62], [0.32, 9.62, 22.42], [3.16, 9.69, 22.49], [5.29, 9.63, 22.83], [6.77, 13.01, 22.86], [3.93, 13.05, 23.29], [1.83, 13.4, 23.16], [1.77, 15.37, 23.14], [5.45, 13.98, 23.51], [1.72, 9.2, 23.38], [5.17, 10.3, 24.59], [1.62, 13.41, 25.08], [6.07, 14.29, 25.13], [1.61, 10.34, 24.71], [5.1, 9.91, 26.31], [2.23, 13.65, 26.71], [5.13, 11.6, 26.98], [5.68, 13.55, 26.84], [1.29, 15.04, 27.4], [3.87, 14.15, 26.33], [1.52, 10.05, 26.54], [6.7, 9.04, 26.39], [3.48, 9.08, 26.37], [1.64, 11.97, 27.28], [6.71, 14.73, 50.94], [6.72, 11.16, 50.7], [1.4, 0.65, 50.46], [1.4, 12.82, 50.49], [6.71, 2.0, 49.71], [6.7, 9.92, 49.11], [6.7, 7.62, 48.8], [1.39, 15.4, 48.45], [1.38, 6.33, 48.34], [6.7, 12.52, 48.05], [1.38, 9.88, 47.79], [6.7, 4.83, 47.9], [1.39, 2.67, 48.03], [6.71, 14.79, 47.35], [1.38, 11.89, 46.68], [6.7, 8.62, 46.17], [1.38, 6.66, 46.21], [6.7, 1.29, 46.16], [1.38, 13.98, 45.89], [6.7, 5.03, 45.62], [6.7, 11.27, 45.46], [1.39, 3.77, 45.31], [1.38, 1.59, 44.71], [1.38, 9.13, 44.39], [6.7, 13.65, 44.02], [6.7, 5.91, 43.54], [6.7, 10.39, 43.46], [6.7, 2.31, 43.31], [1.38, 15.4, 43.2], [1.38, 7.33, 43.05], [1.38, 11.81, 42.97], [1.39, 4.07, 42.49], [6.7, 8.59, 42.12], [6.7, 0.68, 41.79], [6.7, 13.95, 41.2], [1.38, 6.36, 41.02], [1.38, 12.63, 40.89], [6.7, 3.68, 40.58], [1.38, 0.91, 40.32], [6.7, 11.09, 40.32], [1.39, 9.14, 40.25], [6.7, 5.84, 39.79], [1.38, 2.85, 39.17], [6.7, 15.0, 38.7], [1.38, 13.05, 38.63], [6.7, 7.78, 38.64], [1.38, 5.02, 38.38], [6.7, 11.51, 38.07], [6.7, 2.33, 37.93], [1.39, 10.19, 37.76], [1.38, 8.02, 37.16], [1.38, 0.1, 36.84], [6.7, 4.63, 36.47], [6.7, 12.33, 35.99], [6.7, 1.37, 35.91], [6.7, 8.74, 35.76], [1.38, 6.38, 35.65], [1.38, 13.75, 35.5], [1.38, 2.79, 35.42], [1.39, 10.49, 34.94], [6.7, 15.01, 34.57], [6.7, 7.1, 34.24], [6.7, 4.93, 33.58], [1.37, 12.76, 33.54], [1.38, 3.62, 33.28], [6.73, 10.15, 33.03], [1.4, 7.38, 32.79], [6.71, 2.1, 32.66], [1.38, 0.12, 32.74], [6.7, 12.32, 32.31], [1.43, 9.28, 31.6], [6.78, 5.97, 31.02], [1.37, 3.92, 31.03], [6.69, 14.33, 31.3], [1.38, 11.58, 30.82], [6.68, 2.41, 30.45], [6.72, 8.64, 30.52], [1.38, 1.12, 30.03], [1.23, 14.39, 29.68], [1.5, 6.7, 29.37], [6.78, 11.19, 28.98], [6.89, 7.89, 28.45], [3.06, 13.57, 28.71], [1.5, 9.42, 28.34], [3.16, 14.73, 50.94], [3.18, 11.16, 50.7], [4.94, 0.65, 50.46], [4.95, 12.82, 50.49], [3.16, 2.0, 49.71], [3.16, 9.92, 49.11], [3.16, 7.62, 48.8], [4.93, 15.4, 48.45], [4.93, 6.33, 48.34], [3.16, 12.52, 48.05], [4.93, 9.88, 47.79], [3.16, 4.83, 47.9], [4.93, 2.67, 48.03], [3.16, 14.79, 47.35], [4.93, 11.89, 46.68], [3.16, 8.62, 46.17], [4.93, 6.66, 46.21], [3.16, 1.29, 46.16], [4.93, 13.98, 45.89], [3.16, 5.03, 45.62], [3.16, 11.27, 45.46], [4.93, 3.77, 45.31], [4.93, 1.59, 44.71], [4.93, 9.13, 44.39], [3.16, 13.65, 44.02], [3.16, 5.91, 43.54], [3.16, 10.39, 43.46], [3.16, 2.31, 43.31], [4.93, 15.4, 43.2], [4.93, 7.33, 43.05], [4.93, 11.81, 42.97], [4.93, 4.07, 42.49], [3.16, 8.59, 42.12], [3.16, 0.68, 41.79], [3.16, 13.95, 41.2], [4.93, 6.36, 41.02], [4.93, 12.63, 40.89], [3.16, 3.68, 40.58], [4.93, 0.91, 40.32], [3.16, 11.09, 40.32], [4.93, 9.14, 40.25], [3.16, 5.84, 39.79], [4.93, 2.85, 39.17], [3.16, 15.0, 38.7], [4.93, 13.05, 38.63], [3.16, 7.78, 38.64], [4.93, 5.02, 38.38], [3.16, 11.51, 38.07], [3.16, 2.33, 37.93], [4.93, 10.19, 37.76], [4.93, 8.02, 37.16], [4.93, 0.1, 36.84], [3.16, 4.63, 36.47], [3.16, 12.33, 35.99], [3.16, 1.37, 35.91], [3.16, 8.74, 35.76], [4.93, 6.38, 35.65], [4.93, 13.75, 35.5], [4.93, 2.79, 35.42], [4.93, 10.49, 34.94], [3.16, 15.01, 34.57], [3.16, 7.1, 34.24], [3.16, 4.93, 33.58], [4.92, 12.76, 33.53], [4.93, 3.63, 33.27], [3.16, 10.15, 33.03], [4.94, 7.39, 32.8], [3.14, 2.11, 32.65], [4.92, 0.17, 32.77], [3.13, 12.32, 32.31], [4.98, 9.32, 31.67], [3.17, 5.97, 31.04], [4.93, 3.94, 30.97], [3.05, 14.34, 31.35], [4.95, 11.66, 30.82], [3.15, 2.43, 30.45], [3.26, 8.68, 30.52], [4.91, 1.07, 30.36], [4.78, 14.37, 29.86], [5.06, 6.55, 28.9], [3.25, 11.16, 29.02], [3.23, 7.93, 28.45], [6.39, 13.62, 28.59], [5.06, 9.4, 28.34]], "largest_force_eV_per_A": 0.021}, "notes_on_the_results": {"warnings": ["SrY₂O₄'s bare levels, and so the dipole, are those of its partly filled plane, and may be far from a real surface's. So may the line-up, where the crystals hardly bond.", "The joined cell has rearranged, moving an atom of O in Zn₃Mo₂O₉ by 1.4 Å and an atom of O in SrY₂O₄ by 1.9 Å, and another search could end elsewhere.", "Alone, the slab of SrY₂O₄ has rearranged, moving an atom of O by 2.0 Å, much as in the joined cell. Its bare levels are that slab's, and the work is measured against it."]}, "run_times": ["structure search with the learned potential PET-MAD and D3 (336 atoms): 1,514 s on 16 vCPUs (AMD EPYC).", "r²SCAN+rVV10 potentials and edges of a bulk crystal in our DFT code, 2 runs (28 atoms): 9 s each on 16 vCPUs (AMD EPYC).", "HSE06 band edges of a bulk crystal in our DFT code, 2 runs (28 atoms): 7 to 12 s each on 60 vCPUs (AMD EPYC).", "r²SCAN+rVV10 relaxation of a slab in our DFT code, 7 runs (168 to 336 atoms): 126 to 3,196 s each on 16 vCPUs (AMD EPYC).", "r²SCAN+rVV10 single point of a slab in our DFT code, 3 runs (336 atoms): 507 to 696 s each on 60 vCPUs (Intel Xeon).", "r²SCAN+rVV10 single point of a slab in our DFT code, 4 runs (168 atoms): 156 to 228 s each on 16 vCPUs (AMD EPYC, Intel Xeon)."]}